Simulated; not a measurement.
{"formula": "Hf2SbSe2", "space_group": "R-3m", "property": "plasma frequency and Fermi velocity", "method": {"name": "r²SCAN+rVV10", "program": "The DFT code and BoltzTraP2 26.3.1", "known_error": "In our tests on 28 metals, its plasma frequencies missed the measured ones by 13% in the median and were mostly too high, most of all in the magnets Fe and FeSn, at 1.7 and 2.6 times the measured."}, "notes": ["BoltzTraP2 interpolated the bands from 515 irreducible k-points. The sums over the Fermi surface are at 300 K, without spin–orbit coupling. The plasma frequency is Drude's, unscreened. All electrons are taken to have one mean free path λ, which isn't calculated. Correlations that make electrons heavier are left out."], "structure": {"cell": {"a": 3.869, "c": 28.842}, "sites": [["Hf", "6c", 0, 0, 0.3964], ["Sb", "3a", 0, 0, 0], ["Se", "6c", 0, 0, 0.2195]], "relaxed_in": "r²SCAN+rVV10", "starting_structure": "a guess, made by putting other elements into a known structure and scaling its cell"}, "values": {"plasma_frequency_eV": 3.05, "rms_fermi_velocity_1e5_m_per_s": 4.79, "resistivity_times_mean_free_path_1e-16_ohm_m2": 25.8, "lowest_plasma_frequency_eV": 0.81, "highest_plasma_frequency_eV": 3.69, "resistivity_times_mean_free_path_along_best_axis_1e-16_ohm_m2": 17.7, "resistivity_times_mean_free_path_along_worst_axis_1e-16_ohm_m2": 345}, "ground_state": {"method": "r²SCAN+rVV10", "program": "dft", "energy_above_hull_meV_per_atom": 131, "magnetic_order": "none"}, "notes_on_the_results": {"notes": ["The plasma frequency is 3.69 eV in the ab plane and 0.81 along c, with a root mean square of 3.05. On their own k-mesh, these sums have 0.39 states per eV and atom at the Fermi level.", "The resistivity times λ is 17.7 × 10⁻¹⁶ Ω m² in the ab plane and 345 along c, with a harmonic mean of 25.8."]}, "run_times": {"this_property": ["r²SCAN+rVV10 single point with band energies (5 atoms, 432 k-points, bands at 80 k-points): 13 s on 4 vCPUs (AMD EPYC).", "r²SCAN+rVV10 single point with band energies, 4 runs (5 atoms, 432 k-points): from 7 s (bands at 198 k-points) to 11 s (bands at 515 k-points) on 16 vCPUs (AMD EPYC), summing to 37 s.", "BoltzTraP2, band interpolation and Boltzmann transport, 3 runs (5 atoms, 5 bands): from 3 s (80 irreducible k-points) to 3 s (515 irreducible k-points) on 4 vCPUs (AMD EPYC), summing to 9 s.", "Together these used 11 vCPU-minutes."]}}